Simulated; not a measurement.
{"series": "Selective deposition: Mo(CO)₆ [hexacarbonylmolybdenum] on a layer of EtOH [ethanol] on each surface", "what_changes": "the surface", "about": "These values are gathered from the members' own records, and the series may have further members that aren't given here. A pair of members is compared in the methods that have both. The methods disagree on it if two put it in opposite orders, each by more than any stated margin, and it's otherwise too close to tell if one is within that margin. Signs are counted likewise. A percentage is null where the mean size is within the margin. Agreement between methods doesn't show that they're right.", "quantities": [{"quantity": "the whole precursor's adsorption energy on the full layer, in eV", "methods_and_checks": ["Plane-wave PAW DFT on slabs in the DFT code. Learned potentials proposed the structures, r²SCAN+rVV10 converged them, and any other method is a single point on those. Energies have no zero-point terms. Each member has the fastest of its searched reactions, by transition-state theory at 250 °C and 10 Pa, so the sort can change along the series. A product can fall back until its by-product leaves, or until a further step uses it up, which is assumed to take a second. An H atom that splits off an arriving molecule on a metal is assumed not to return. The layer is one packing in a small periodic cell, on an ideal slab, and a missing molecule repeats in every cell. A real layer has a range of gaps, and boundaries and dirt, and can spread aside to make room. A co-reactant can also change it, as by hydrolysing a silane's remaining ligands. So these numbers don't say whether a real film grows. No barrier in a layer has been checked against a measurement. Forty cases on layers were searched again, from another seed and with twice the effort. In r²SCAN+rVV10, 76 bound states moved by 0.06 eV on average (5% of the binding), and three were lower by 0.2 to 0.9 eV. 126 reactions' tops moved by 0.15 eV (13% of their mean distance from the gas's level): 12 were lower by 0.2 to 1.3 eV, and 14 higher by 0.2 to 1.0. So the fastest rate at 250 °C moved over a hundredfold on 17 of 75 faces. Both searches share their potentials and their rules for sites, and can miss the same path. These are calculated steps on ideal slabs, and no forecast of whether or where a film grows, even where the methods agree. A rule that we built on such steps called 22 of 50 published cases of selective deposition rightly (44%), where always saying “no selectivity” gets 25."], "members": [{"member": "amorphous Al₂O₃ with 7.2 OH per nm²", "r²SCAN+rVV10": -0.59, "rev-vdW-DF2": -0.48, "optB88-vdW": -0.76, "HSE06-D3(BJ)": -0.6, "ωB97M-V": -0.66}, {"member": "bare TiN(100)", "r²SCAN+rVV10": -0.35, "rev-vdW-DF2": -0.27, "optB88-vdW": -0.44}]}, {"quantity": "the energy of the fastest reaction's top on the full layer, from the reactants, in eV"}, {"quantity": "the whole precursor's adsorption energy on the layer with one molecule missing, in eV", "methods_and_checks": ["Plane-wave PAW DFT on slabs in the DFT code. Learned potentials proposed the structures, r²SCAN+rVV10 converged them, and any other method is a single point on those. Energies have no zero-point terms. Each member has the fastest of its searched reactions, by transition-state theory at 250 °C and 10 Pa, so the sort can change along the series. A product can fall back until its by-product leaves, or until a further step uses it up, which is assumed to take a second. An H atom that splits off an arriving molecule on a metal is assumed not to return. The layer is one packing in a small periodic cell, on an ideal slab, and a missing molecule repeats in every cell. A real layer has a range of gaps, and boundaries and dirt, and can spread aside to make room. A co-reactant can also change it, as by hydrolysing a silane's remaining ligands. So these numbers don't say whether a real film grows. No barrier in a layer has been checked against a measurement. Forty cases on layers were searched again, from another seed and with twice the effort. In r²SCAN+rVV10, 76 bound states moved by 0.06 eV on average (5% of the binding), and three were lower by 0.2 to 0.9 eV. 126 reactions' tops moved by 0.15 eV (13% of their mean distance from the gas's level): 12 were lower by 0.2 to 1.3 eV, and 14 higher by 0.2 to 1.0. So the fastest rate at 250 °C moved over a hundredfold on 17 of 75 faces. Both searches share their potentials and their rules for sites, and can miss the same path. These are calculated steps on ideal slabs, and no forecast of whether or where a film grows, even where the methods agree. A rule that we built on such steps called 22 of 50 published cases of selective deposition rightly (44%), where always saying “no selectivity” gets 25."], "members": [{"member": "amorphous Al₂O₃ with 7.2 OH per nm²", "r²SCAN+rVV10": -0.76, "rev-vdW-DF2": -0.66, "optB88-vdW": -0.95, "HSE06-D3(BJ)": -0.81, "ωB97M-V": -0.81}, {"member": "bare TiN(100)", "r²SCAN+rVV10": -0.57, "rev-vdW-DF2": -0.45, "optB88-vdW": -0.71}]}, {"quantity": "the energy of the fastest reaction's top on the layer with one molecule missing, from the reactants, in eV"}]}